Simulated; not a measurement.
{"formula": "NaBaAsS3", "space_group": "P2_1/c", "property": "Bader charges", "method": {"name": "r²SCAN+rVV10, with Bader's analysis of the density", "program": "our DFT code", "known_error": "In our tests on over 100 crystals, our DFT code's and VASP's mean charges of an element differed by 0.01 e in the median, and by about 0.3 e at most, in perchlorates, where our DFT code's match a calculation with all the electrons."}, "notes": ["A Bader charge is not an oxidation state: in a salt it's usually smaller, and in an alloy it also counts how the atoms share the space.", "Our own script averages the atoms' charges, and gives any maximum of the density on a bond between two like atoms of a non-metal or metalloid to those atoms.", "The remaining notes are on the crystal's structure and ground state.", "The gap in r²SCAN+rVV10 is typically 20 to 30% too narrow, by our tests."], "structure": {"cell": {"a": 5.971, "b": 14.026, "c": 7.708, "beta": 105.86}, "sites": [["Na", "4e", 0.2327, 0.2078, 0.0617], ["Ba", "4e", 0.3368, 0.5813, 0.7351], ["As", "4e", 0.1275, 0.5977, 0.1782], ["S", "4e", 0.1917, 0.0355, 0.8528], ["S", "4e", 0.247, 0.7121, 0.3879], ["S", "4e", 0.264, 0.1208, 0.3868]], "relaxed_in": "r²SCAN+rVV10", "starting_structure": "a guess, made by putting other elements into another crystal's structure, and relaxing or resizing it with learned potentials"}, "values": {"mean_charges_e": {"Na": 0.86, "Ba": 1.5, "As": 0.79, "S": -1.05}, "mean_basin_volumes_Å3": {"Na": 10.1, "Ba": 26.5, "As": 21.2, "S": 32.5}}, "ground_state": {"method": "r²SCAN+rVV10", "program": "our DFT code", "energy_above_hull_meV_per_atom": 0, "magnetic_order": "none"}, "run_times": {"this_property": ["Our DFT code, r²SCAN+rVV10 single point with Bader charges (24 atoms, 72 k-points): 45 s on 16 vCPUs (Intel Xeon)."]}}